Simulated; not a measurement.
{"property": "nucleation of a metal on a surface: a small cluster, flat against heaped", "metal": "Cu", "atoms": 2, "substrate": "bare InP(110)", "series": ["Cu clusters on bare InP(110), by the number of atoms", "Clusters of 2 atoms on bare InP(110), by the metal", "Clusters of 2 Cu atoms, by the substrate"], "slab": "The slab was cut from the bulk crystal, with 5 atomic layers and a bare, relaxed back. The lowest 2 are held. Its cell has 60 atoms.", "method": "Plane-wave PAW DFT, with a dipole correction, a 2×2 k-mesh shifted off Γ and 0.03 eV of Gaussian smearing, from which the energies are extrapolated to none. r²SCAN+rVV10 (cutoff 450 eV) chose the structures. PBEsol (420 eV) and rev-vdW-DF2 (420 eV) relaxed those again wherever they give a value, with no wider search. All are on r²SCAN+rVV10's lattice. HSE06+D3(BJ) (420 eV) gives single points on r²SCAN+rVV10's structures. In the DFT code each final energy had a search for lower electronic states with collinear spins, which doesn't try every magnetic order. There is no spin–orbit, zero-point or thermal term, and no vibrations were calculated. The free atom is in each method's lowest state, which needn't be the real atom's.", "search": "The learned potentials PET-MAD-S v1.6.0 and PET-OMat-S v1.0.0 (with D3) and a third one relaxed 406 random, grown and altered starts, some of them as deep as the lone adatom, and any that split or came within 4.3 Å of its periodic image was dropped. r²SCAN+rVV10 at 450 eV on a 1×1 k-mesh shifted off Γ began to relax 25 of their low structures, and went on with 9, of which 3 had the full settings. A potential also chose some of the relaxations' steps, but every structure here ends on DFT's own forces (at most 0.06 eV/Å, or 0.08 in the other relaxed methods).", "definitions": "A cluster is heaped if an atom sits on top of others, or stands over 1.2 Å above one and clearly further from the slab, so an upright one counts. Any other is called flat, and can be tilted, puckered or even three-dimensional. Either may be a saddle. One under which a bond of the slab has parted counts apart, as reacted. Reactions, alloying and defects weren't searched for. But for their difference, the energies are of the lower of flat and heaped, and a positive binding is a gain.", "known_errors": "This method missed our own marks against measurements. In r²SCAN+rVV10, dimers' binding on metals had a median error of 47% (0.09 eV; always guessing the measured median gives 34%), too strong in 6 of 14, with the right sign in 10 of 11 changes over 0.1 eV. Lone atoms' binding, nearly all on metals, had a median error of 26% (0.53 eV; always guessing the measured median gives 15%), too strong in 21 of 26, with the right sign in 48 of 62 changes over 0.1 eV. Whether the flat cluster of six is the lower gave the observed wetting in 50 of 59 pairs, and wrongly said 'wets' in 9 and 'does not wet' in 0, while guessing that metals alone are wetted gets 50. No nitride, silica or passivated face was among these. A search of twice the effort from another seed, on 25 random pairs of this sort, ended over 0.1 eV lower for 8 of 129 structures and as much higher for 1 (by at most 1.2 eV, or 11% of that one's binding against free atoms). It found 6 forms that the first hadn't, and missed 3. With a denser mesh (and a metal one layer thicker) or a wider sheet, the binding per atom of 12 clusters of four against free atoms moved by at most 0.09 eV (2%). Heaped less flat moved by at most 0.11 eV (10% of its mean size), but for one case whose new search missed the lowest heap, by 2.0 eV.", "doubts": ["Some of these results are doubtful; see the notes after them."], "energies_eV": {"heaped less flat, for the whole cluster (positive if flat is lower)": {"r²SCAN+rVV10": 0.94, "PBEsol": 0.84, "rev-vdW-DF2": 0.82, "HSE06+D3(BJ)": 0.88}, "binding per atom, against lone adatoms": {"r²SCAN+rVV10": 0.45, "PBEsol": 0.38, "rev-vdW-DF2": 0.52, "HSE06+D3(BJ)": 0.51}, "binding of the last atom, against a lone adatom": {"r²SCAN+rVV10": 0.89, "PBEsol": 0.77, "rev-vdW-DF2": 1.04, "HSE06+D3(BJ)": 1.02}, "energy per atom over the bulk metal": {"r²SCAN+rVV10": 0.94, "PBEsol": 0.89, "rev-vdW-DF2": 0.77}, "binding per atom, against free atoms": {"r²SCAN+rVV10": 3.2, "PBEsol": 3.19, "rev-vdW-DF2": 2.82, "HSE06+D3(BJ)": 2.84}}, "agreement_on_the_sign": {"heaped less flat, for the whole cluster (positive if flat is lower)": "all 4 methods agree", "binding per atom, against lone adatoms": "all 4 methods agree"}, "reacted_over_the_lowest_intact_in_r²SCAN+rVV10_eV": -0.5, "structures_in_r²SCAN+rVV10": {"surface_cell_ang": [[12.49, 0.0], [0.0, 11.77]], "flat": {"shape": "a line", "raised_atoms": 0, "distances_between_neighbours_ang": [2.33], "each_atom's_nearest_in_the_slab_ang": ["P 2.21", "P 2.21"], "heights_over_the_clean_slab's_highest_atom_but_H_ang": [0.63, 0.63], "largest_move_of_a_slab_atom_but_H_ang": 0.76, "bader_charge_e": 0.2, "atoms'_Hirshfeld_moments_muB": [0.0, 0.0], "moment_of_the_cell_muB": 0.0, "highest_filled_and_lowest_empty_level_on_the_mesh_from_the_vacuum_eV": [-5.36, -3.67], "binding_within_the_cluster_lifted_off_and_frozen_eV": 2.17, "binding_of_that_frozen_cluster_to_the_slab_eV": 4.23, "distance_to_its_periodic_image_ang": 10.2, "atoms_from_its_middle_ang": ["Cu -1.16 0.00 0.00", "Cu 1.16 0.00 0.00"], "nearest_slab_atoms_ang": ["P 2.09 -1.87 -0.72", "P -2.08 -1.88 -0.73", "In 0.00 2.26 -0.73", "In -2.03 -0.54 -2.99", "In 2.04 -0.53 -2.99", "P 0.01 0.96 -3.02"]}, "heaped": {"shape": "a line", "raised_atoms": 1, "distances_between_neighbours_ang": [2.31], "each_atom's_nearest_in_the_slab_ang": ["In 2.52", "P 2.45, P 2.48, P 2.48"], "heights_over_the_clean_slab's_highest_atom_but_H_ang": [1.74, -0.23], "largest_move_of_a_slab_atom_but_H_ang": 0.55, "bader_charge_e": 0.16, "atoms'_Hirshfeld_moments_muB": [0.0, 0.0], "moment_of_the_cell_muB": 0.0, "highest_filled_and_lowest_empty_level_on_the_mesh_from_the_vacuum_eV": [-5.07, -3.59], "binding_within_the_cluster_lifted_off_and_frozen_eV": 2.19, "binding_of_that_frozen_cluster_to_the_slab_eV": 3.27, "distance_to_its_periodic_image_ang": 10.7, "atoms_from_its_middle_ang": ["Cu 0.00 0.61 0.99", "Cu 0.00 -0.61 -0.99"], "nearest_slab_atoms_ang": ["P 0.00 0.68 -3.07", "P -1.95 -2.12 -0.79", "P 1.96 -2.12 -0.79", "In 0.00 2.23 -0.94", "In -2.07 -0.83 -3.09", "In 2.07 -0.83 -3.09", "In 0.00 -3.56 -1.47"]}, "reacted": {"shape": "a line", "distances_between_neighbours_ang": [2.37], "each_atom's_nearest_in_the_slab_ang": ["P 2.19, P 2.23", "P 2.16, P 2.27"], "heights_over_the_clean_slab's_highest_atom_but_H_ang": [-1.17, 0.06], "slab_bonds_parted": {"In–P": 2}, "largest_move_of_a_slab_atom_but_H_ang": 2.23, "bader_charge_e": 0.28, "atoms'_Hirshfeld_moments_muB": [0.0, 0.0], "moment_of_the_cell_muB": 0.0, "highest_filled_and_lowest_empty_level_on_the_mesh_from_the_vacuum_eV": [-5.36, -3.65], "distance_to_its_periodic_image_ang": 10.5, "atoms_from_its_middle_ang": ["Cu -0.70 -0.73 -0.62", "Cu 0.70 0.73 0.62"], "nearest_slab_atoms_ang": ["P 2.80 1.22 0.78", "P 0.41 -2.19 -1.81", "P -1.55 0.97 0.56", "In 1.04 -1.95 1.23", "In -3.67 -0.29 -0.08", "In 2.56 2.20 -1.57", "In -1.59 2.25 -1.67", "In -1.63 -3.70 -1.76"]}}, "states_in_HSE06+D3(BJ)": {"flat": {"moment_of_the_cell_muB": 0.0, "highest_filled_and_lowest_empty_level_on_the_mesh_from_the_vacuum_eV": [-5.46, -3.46]}, "heaped": {"moment_of_the_cell_muB": 0.0, "highest_filled_and_lowest_empty_level_on_the_mesh_from_the_vacuum_eV": [-5.21, -3.38]}, "clean slab": {"band_edges_from_the_vacuum_on_a_2x2_mesh_through_Gamma_eV": [-5.6, -3.9]}, "D3's_part_of_heaped_less_flat_which_can_jump_with_coordination_eV": 0.03}, "lone_adatom": {"binding_against_the_free_atom_eV": {"r²SCAN+rVV10": 2.75, "PBEsol": 2.81, "rev-vdW-DF2": 2.3, "HSE06+D3(BJ)": 2.33}, "in_r²SCAN+rVV10": {"each_atom's_nearest_in_the_slab_ang": ["P 2.31, P 2.37, P 2.51"], "heights_over_the_clean_slab's_highest_atom_but_H_ang": [-2.14], "largest_move_of_a_slab_atom_but_H_ang": 0.83, "bader_charge_e": 0.19, "atoms'_Hirshfeld_moments_muB": [0.0], "moment_of_the_cell_muB": 1.0, "highest_filled_and_lowest_empty_level_on_the_mesh_from_the_vacuum_eV": [-4.79, -3.99]}}, "free_atom's_unpaired_electrons": {"r²SCAN+rVV10": 1.0, "PBEsol": 1.0, "rev-vdW-DF2": 1.0, "HSE06+D3(BJ)": 1.0}, "bulk_metal_cohesive_energy_eV": {"r²SCAN+rVV10": 4.14, "PBEsol": 4.08, "rev-vdW-DF2": 3.6}, "clean_slab_in_r²SCAN+rVV10": {"band_edges_from_the_vacuum_on_a_2x2_mesh_through_Gamma_eV": [-5.41, -4.07]}, "notes_on_the_results": {"doubts": ["The lone adatom lies 2.1 Å below the slab's highest atom but H, and so in the surface or a hollow of it.", "In r²SCAN+rVV10 the lone adatom has sunk into the surface, while 2 of the 2 atoms of the cluster that the energies use lie over 1.5 Å higher. So its bindings against lone adatoms include the cost of bringing those up, and don't say how atoms bind when they meet on top of the surface.", "The lone adatom is only metastable. A separate search found one that stretches or opens a bond of the surface, and is more strongly bound by 0.18 eV in r²SCAN+rVV10 (6% of its binding).", "With 2 Cu a reacted structure lies lower in r²SCAN+rVV10, so the intact ones that the energies use are only metastable."]}, "run_times": ["relaxations with a learned potential, and not DFT, 5 runs (61 to 62 atoms): 1 to 10 s each on one shared H100.", "search for a cluster's structures on the learned potential PET-MAD-S v1.6.0, 2 runs (61 to 62 atoms): 204 to 487 s each on 8 vCPUs (AMD EPYC).", "search for a cluster's structures on the learned potential PET-OMat-S v1.0.0, 2 runs (61 to 62 atoms): 157 to 235 s each on 8 vCPUs (AMD EPYC).", "r²SCAN+rVV10 points of a first look at a cluster, in the DFT code, 8 runs (61 to 62 atoms): 71 to 205 s each on 8 vCPUs (AMD EPYC, Intel Xeon).", "r²SCAN+rVV10 points of a first look at a cluster (first steps chosen on PET-MAD-S v1.6.0, corrected to them), in the DFT code, 8 runs (61 to 62 atoms): 96 to 241 s each on 8 vCPUs (AMD EPYC, Intel Xeon).", "r²SCAN+rVV10 points of a first look at a cluster (first steps chosen on PET-OMat-S v1.0.0, corrected to them), in the DFT code, 11 runs (61 to 62 atoms): 85 to 364 s each on 8 vCPUs (AMD EPYC, Intel Xeon).", "r²SCAN+rVV10 points that relax a cluster, in the DFT code, 5 runs (61 to 62 atoms): 63 to 287 s each on 8 vCPUs (AMD EPYC, Intel Xeon).", "r²SCAN+rVV10 points that relax a cluster (first steps chosen on PET-MAD-S v1.6.0, corrected to them), in the DFT code, 3 runs (62 atoms): 64 to 969 s each on 8 vCPUs (AMD EPYC, Intel Xeon).", "r²SCAN+rVV10 points that relax a cluster, with the search for lower states, in the DFT code, 2 runs (61 to 62 atoms): 113 to 153 s each on 16 vCPUs (AMD EPYC).", "r²SCAN+rVV10 points that relax a cluster, with the search for lower states (first steps chosen on PET-OMat-S v1.0.0, corrected to them), in the DFT code (62 atoms): 124 s on 16 vCPUs (AMD EPYC).", "r²SCAN+rVV10 points that relax a cluster, with the search for lower states (first steps chosen on PET-MAD-S v1.6.0, corrected to them), in the DFT code (62 atoms): 126 s on 16 vCPUs (AMD EPYC).", "search for a cluster's structures at the lone adatom's depth, on the learned potential PET-MAD-S v1.6.0, 3 runs (62 atoms): 82 to 100 s each on 16 vCPUs (AMD EPYC).", "search for a cluster's structures at the lone adatom's depth, on the learned potential PET-OMat-S v1.0.0, 3 runs (62 atoms): 38 to 60 s each on 16 vCPUs (AMD EPYC, Intel Xeon).", "r²SCAN+rVV10 points that relax a cluster (first steps chosen on PET-OMat-S v1.0.0, corrected to them), in the DFT code (62 atoms): 66 s on 8 vCPUs (AMD EPYC).", "r²SCAN+rVV10 points of a first look at a cluster (first steps chosen on PET-OMat-S v1.0.0, corrected to them), in the DFT code (62 atoms): 18 s on one H100.", "r²SCAN+rVV10 points of a first look at a cluster (first steps chosen on PET-MAD-S v1.6.0, corrected to them), in the DFT code, 2 runs (62 atoms): 25 to 30 s each on one H100.", "PBEsol points that relax a cluster, with the search for lower states, in the DFT code, 2 runs (61 to 62 atoms): 110 to 181 s each on 16 vCPUs (AMD EPYC, Intel Xeon).", "rev-vdW-DF2 points that relax a cluster, with the search for lower states, in the DFT code, 2 runs (61 to 62 atoms): 79 to 116 s each on 16 vCPUs (AMD EPYC).", "HSE06+D3(BJ) single point of a cluster on its slab, with the search for lower states, in the DFT code, 3 runs (61 to 62 atoms): 31 to 34 s each on one H200.", "r²SCAN+rVV10 single points of a cluster lifted off its slab, with the search for lower states, in the DFT code, 2 runs (2 atoms): 49 to 61 s each on 8 vCPUs (Intel Xeon).", "PBEsol points that relax a cluster, with the search for lower states (first steps chosen on PET-OMat-S v1.0.0, corrected to them), in the DFT code (62 atoms): 97 s on 16 vCPUs (Intel Xeon).", "rev-vdW-DF2 points that relax a cluster, with the search for lower states (first steps chosen on PET-OMat-S v1.0.0, corrected to them), in the DFT code (62 atoms): 95 s on 16 vCPUs (AMD EPYC).", "r²SCAN+rVV10 points that relax a cluster, with the search for lower states, in the DFT code (62 atoms): 40 s on one H100.", "r²SCAN+rVV10 relaxation of a clean slab (60 atoms): 79 s on 16 vCPUs (AMD EPYC).", "test of whether clusters break a slab's bonds, on the learned potential PET-MAD-S v1.6.0 (64 atoms): 85 s on 4 vCPUs (Intel Xeon).", "test of whether clusters break a slab's bonds, on the learned potential PET-OMat-S v1.0.0 (64 atoms): 42 s on 4 vCPUs (Intel Xeon).", "drawing of a cluster's random starts, 14 runs (61 to 66 atoms): 2 to 3 s each on 4 vCPUs (AMD EPYC).", "PBEsol relaxation of a clean slab, 2 runs (60 atoms): 11 to 75 s each on 16 vCPUs (AMD EPYC).", "rev-vdW-DF2 relaxation of a clean slab, 2 runs (60 atoms): 16 to 112 s each on 16 vCPUs (AMD EPYC).", "r²SCAN+rVV10 single point of a clean slab, with the search for lower states, in the DFT code (60 atoms): 84 s on 16 vCPUs (AMD EPYC).", "r²SCAN+rVV10 states of a free atom in the DFT code (1 atoms): 31 s on 8 vCPUs (AMD EPYC).", "r²SCAN+rVV10 relaxation of a bulk metal in the DFT code (1 atoms): 8 s on 8 vCPUs (AMD EPYC).", "r²SCAN+rVV10 single point of a clean slab, for its band edges, in the DFT code (60 atoms): 10 s on one H200.", "PBEsol single point of a clean slab, with the search for lower states, in the DFT code (60 atoms): 40 s on 16 vCPUs (AMD EPYC).", "PBEsol states of a free atom in the DFT code (1 atoms): 11 s on 8 vCPUs (AMD EPYC).", "PBEsol relaxation of a bulk metal in the DFT code (1 atoms): 7 s on 8 vCPUs (AMD EPYC).", "rev-vdW-DF2 single point of a clean slab, with the search for lower states, in the DFT code (60 atoms): 50 s on 16 vCPUs (AMD EPYC).", "rev-vdW-DF2 states of a free atom in the DFT code (1 atoms): 23 s on 8 vCPUs (AMD EPYC).", "rev-vdW-DF2 relaxation of a bulk metal in the DFT code (1 atoms): 8 s on 8 vCPUs (AMD EPYC).", "HSE06+D3(BJ) single point of a clean slab, with the search for lower states, in the DFT code (60 atoms): 35 s on one H200.", "HSE06+D3(BJ) states of a free atom in the DFT code (1 atoms): 22 s on 8 vCPUs (AMD EPYC).", "HSE06+D3(BJ) single point of a clean slab, for its band edges, in the DFT code (60 atoms): 12 s on one H200."]}